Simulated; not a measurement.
{"formula": "BaAuSF", "space_group": "Cmme", "property": "phonon spectrum", "method": {"name": "harmonic phonons by finite displacements in r²SCAN", "program": "The DFT code for the forces and phonopy 4.13 for the interpolation, with our own scripts for the force constants and sums", "known_error": "In our tests of r²SCAN on insulators without moments, the highest optical frequency at Γ, without any longitudinal shift, was typically 1.3% from the measured one (91 crystals) and the entropy at 298 K 1.2% (62), with nine in ten within about 6 and 4%, but one soft polar mode was 30% too low."}, "notes": ["The force constants are from frozen waves at 14 distinct wavevectors, on a superlattice that is at least 17 Å across.", "The LO–TO splitting is from Born charges and ε∞ found by perturbation theory with r²SCAN.", "The optical frequencies at Γ are without the shift of the longitudinal modes.", "The sums over the modes are given whether or not the crystal survives to each temperature, and leave out anharmonicity and thermal expansion.", "An instability between the calculated wavevectors could be missed, as could a weak one to a uniform strain.", "The Debye temperature is that of a Debye spectrum with the same mean frequency, and can lie far from the usual one, which rests on the sound waves.", "The dispersion's lines are in the reciprocal axes of the conventional cell, and run from Γ up to the wave that doubles the primitive cell. A point with * is interpolated, which is least sure for the lowest branches, and can make a real mode imaginary. At ζ = 0 the longitudinal modes have their shift for that direction.", "Wavevectors q are in the reciprocal axes of the conventional cell.", "The values leave out spin–orbit coupling.", "The remaining notes are on the crystal's structure and ground state.", "In our tests on compounds of Rh, Ir, Pd, Pt or Au with oxygen or a halogen, the gap in r²SCAN was typically 30 to 50% narrower than HSE06's, which may itself be too wide.", "With spin–orbit coupling a gap in r²SCAN is usually too narrow, so it needn't be nearer the real one than the gap without."], "structure": {"cell": {"a": 6.247, "b": 6.217, "c": 9.185}, "sites": [["Ba", "4g", 0, 0.25, 0.3389], ["Au", "4e", 0.25, 0.25, 0], ["S", "4g", 0, 0.25, 0.8078], ["F", "4b", 0.25, 0, 0.5]], "relaxed_in": "r²SCAN", "starting_structure": "a guess, made by putting other elements into another crystal's structure, and relaxing or resizing it with learned potentials"}, "values": {"has_imaginary_modes": false, "highest_frequency_cm-1": 331, "optical_frequencies_at_gamma_cm-1": [41, 58, 60, 72, 72, 78, 80, 83, 132, 138, 164, 198, 203, 205, 242, 242, 242, 279, 290, 322, 326], "highest_longitudinal_frequency_at_gamma_cm-1": 331, "frequencies_at_zone_boundary_cm-1": {"q = (0, 0, 1/2)": [23, 25, 34, 45, 46, 60, 73, 75, 75, 78, 87, 136, 136, 165, 198, 203, 205, 242, 242, 278, 291, 322, 325, 331], "q = (1, 0, 0)": [44, 49, 53, 66, 68, 68, 83, 87, 89, 90, 124, 129, 149, 183, 183, 188, 206, 206, 273, 276, 291, 303, 310, 313], "q = (1, 0, 1/2)": [44, 46, 50, 67, 68, 73, 85, 86, 88, 92, 119, 129, 156, 180, 183, 188, 206, 206, 272, 275, 292, 302, 310, 313], "q = (1/2, 1/2, 1/2)": [46, 46, 51, 51, 55, 55, 72, 72, 80, 80, 131, 131, 157, 157, 211, 211, 221, 221, 250, 250, 298, 298, 311, 311], "q = (1/2, 1/2, 0)": [46, 46, 51, 51, 60, 60, 71, 71, 80, 80, 128, 128, 158, 158, 212, 212, 221, 221, 248, 248, 299, 299, 311, 311]}, "dispersion_cm-1": {"(ζ, 0, 0)": {"ζ = 0": [0, 0, 0, 41, 60, 66, 72, 72, 78, 80, 83, 132, 138, 164, 198, 205, 230, 242, 242, 242, 279, 316, 322, 326], "ζ = 1/4*": [22, 29, 39, 45, 61, 66, 67, 72, 76, 83, 93, 128, 145, 163, 195, 204, 231, 236, 237, 250, 287, 314, 321, 322], "ζ = 1/2": [35, 51, 51, 55, 61, 63, 66, 72, 81, 99, 103, 125, 158, 161, 192, 205, 219, 221, 252, 259, 300, 307, 311, 319], "ζ = 3/4*": [41, 48, 57, 60, 66, 66, 77, 79, 88, 97, 118, 127, 152, 176, 187, 198, 206, 211, 266, 269, 297, 304, 310, 315], "ζ = 1": [44, 49, 53, 66, 68, 68, 83, 87, 89, 90, 124, 129, 149, 183, 183, 188, 206, 206, 273, 276, 291, 303, 310, 313]}, "(0, ζ, 0)": {"ζ = 0": [0, 0, 0, 43, 58, 60, 72, 72, 78, 80, 83, 132, 138, 174, 203, 205, 242, 242, 242, 251, 279, 290, 322, 326], "ζ = 1/4*": [21, 22, 34, 56, 59, 60, 69, 73, 78, 90, 91, 128, 138, 177, 199, 207, 232, 235, 254, 255, 279, 292, 320, 322], "ζ = 1/2": [38, 39, 49, 50, 65, 70, 73, 79, 82, 98, 108, 125, 140, 179, 196, 205, 217, 220, 263, 267, 283, 298, 313, 314], "ζ = 3/4*": [44, 47, 49, 63, 67, 68, 81, 84, 86, 92, 124, 128, 146, 180, 191, 194, 205, 210, 272, 273, 288, 302, 311, 311], "ζ = 1": [44, 49, 53, 66, 68, 68, 83, 87, 89, 90, 124, 129, 149, 183, 183, 188, 206, 206, 273, 276, 291, 303, 310, 313]}, "(0, 0, ζ)": {"ζ = 0": [0, 0, 0, 41, 58, 60, 72, 72, 78, 83, 95, 132, 138, 164, 198, 203, 205, 242, 242, 279, 290, 322, 325, 331], "ζ = 1/8*": [6, 10, 15, 40, 57, 60, 72, 73, 77, 84, 93, 133, 138, 164, 198, 203, 205, 242, 242, 278, 290, 322, 325, 331], "ζ = 1/4*": [12, 20, 29, 36, 54, 60, 72, 75, 76, 86, 87, 135, 137, 165, 198, 203, 205, 242, 242, 278, 290, 322, 325, 331], "ζ = 3/8*": [18, 29, 30, 41, 49, 60, 72, 75, 77, 80, 87, 136, 136, 165, 198, 203, 205, 242, 242, 278, 291, 322, 325, 331], "ζ = 1/2": [23, 25, 34, 45, 46, 60, 73, 75, 75, 78, 87, 136, 136, 165, 198, 203, 205, 242, 242, 278, 291, 322, 325, 331]}}, "density_of_states": {"bin_width_cm-1": 20, "percent_of_modes": [0, 4, 14, 16, 8, 2, 6, 4, 4, 3, 10, 4, 5, 4, 5, 11, 1]}, "mean_frequency_cm-1": 157, "mean_frequency_by_element_cm-1": {"Ba": 96, "Au": 73, "S": 236, "F": 222}, "debye_temperature_of_the_mean_frequency_K": 301, "widest_gap_cm-1": 0, "zero_point_energy_meV_per_atom": 29.2, "vibrational_free_energy_meV_per_atom": {"50 K": 28, "100 K": 22, "200 K": -2, "298 K": -36, "600 K": -185, "1000 K": -442}, "vibrational_entropy_J_per_K_mol_atoms": {"50 K": 6.7, "100 K": 15.7, "200 K": 29.2, "298 K": 38.3, "600 K": 55.2, "1000 K": 67.8}, "isochoric_heat_capacity_J_per_K_mol_atoms": {"50 K": 9.7, "100 K": 16.5, "200 K": 21.9, "298 K": 23.4, "600 K": 24.5, "1000 K": 24.8}, "isochoric_specific_heat_at_298_K_J_per_g_K": 0.243, "mean_on_site_force_constant_N_per_m": {"Ba": 88, "Au": 110, "S": 119, "F": 57}, "rms_displacement_along_one_axis_at_298_K_Å": {"Ba": 0.102, "Au": 0.122, "S": 0.117, "F": 0.116}, "rms_displacement_along_one_axis_at_0_K_Å": {"Ba": 0.039, "Au": 0.04, "S": 0.055, "F": 0.066}, "rms_displacement_by_axis_at_298_K_Å": {"Ba": {"a": 0.099, "b": 0.101, "c": 0.104}, "Au": {"a": 0.118, "b": 0.137, "c": 0.11}, "S": {"a": 0.117, "b": 0.121, "c": 0.114}, "F": {"a": 0.113, "b": 0.117, "c": 0.119}}}, "ground_state": {"method": "r²SCAN", "program": "dft", "energy_above_hull_meV_per_atom": 0, "magnetic_order": "none"}, "notes_on_the_results": {"notes": ["The zone's boundary is listed only where a wave doubles the cell. The softest mode there has 81% of its kinetic energy on Ba and 11% on F, and moves the atoms mostly along b.", "The spectrum has no gap wider than 6 cm⁻¹."]}, "run_times": {"this_property": ["r²SCAN single point, 11 runs (8 atoms, 128 k-points): 13 to 25 s each on 4 vCPUs (AMD EPYC), summing to 4.2 min.", "r²SCAN single point, 68 runs: from 12 s (16 atoms, 64 k-points) to 35 s (32 atoms, 32 k-points) on 16 vCPUs (AMD EPYC), summing to 27 min.", "r²SCAN DFPT permittivity and Born charges with their ground state (8 atoms, 72 k-points, further k-points of its own for the field's response): 32 s on 16 vCPUs (AMD EPYC).", "phonopy, phonon spectrum and thermal properties from given force constants (8 atoms): 2 s on 4 vCPUs (Intel Xeon).", "phonopy, phonon density of states from given force constants (8 atoms): 2 s on 4 vCPUs (Intel Xeon).", "phonopy, phonon dispersion from given force constants (8 atoms): 2 s on 4 vCPUs (Intel Xeon).", "Together these used 7.5 vCPU-hours."]}}